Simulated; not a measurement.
{"formula": "Sr3V2O3S4", "space_group": "P6_3", "property": "surface energy and band edges", "of": {"face": "(1 2 -3 0)", "terminations": ["S, with S (out of OS) at 0.34 Å, SrO (out of Sr2O) at 1.31 Å, S at 1.51 Å, SrV2 (out of Sr2V2) at 1.86 Å, S at 2.21 Å, 2 Sr (out of Sr2O) at 2.43 Å and VS at 2.91 Å beneath it as cut", "O (out of Sr2O), with Sr (out of Sr2V2) at 0.53 Å, Sr (out of Sr2O) at 1.08 Å, VS at 1.57 Å, O at 1.70 Å, S at 1.83 Å, O (out of OS) at 2.00 Å, OS at 2.19 Å and O at 2.51 Å beneath it as cut"]}, "method": {"name": "r²SCAN on a slab", "program": "dft"}, "notes": ["The cut isn't flat, but goes round some atoms.", "The cut breaks 12.6 Sr–S (2.94 to 3.40 Å) and 6.0 Sr–O (2.52 to 3.14 Å) bonds per nm², for the two new faces together.", "The slab's two sides differ, so its energy and stress are their means, and any pair of numbers is in the order of the terminations.", "The slab is bare and stoichiometric. A learned potential (PET-OMat) chose its cut and starting positions, from which r²SCAN relaxed it, with its middle held.", "The remaining notes are on the crystal's structure and ground state.", "r²SCAN can choose the wrong magnetic order, or give one to a crystal that really has none."], "caution": "Some of these results are doubtful; see the notes after them.", "values": {"mean_surface_energy_J_per_m2": null, "ionisation_energy_eV": null, "electron_affinity_eV": null}, "structure": {"cell": {"a": 9.676, "c": 5.894}, "sites": [["Sr", "6c", 0.0643, 0.378, 0], ["V", "2a", 0, 0, 0.2733], ["V", "2b", "1/3", "2/3", 0.6319], ["O", "6c", 0.1491, 0.6109, 0.7332], ["S", "2b", "1/3", "2/3", 0.256], ["S", "6c", 0.0357, 0.2198, 0.5238]], "relaxed_in": "r²SCAN", "starting_structure": "a guess, made by putting other elements into another crystal's structure, and relaxing or resizing it with learned potentials", "slab": {"atoms": 144, "thickness_A": 19.0, "surface_cell": {"a": 5.89, "b": 25.59, "gamma": 90.0}}}, "ground_state": {"method": "r²SCAN", "program": "dft", "energy_above_hull_meV_per_atom": 0, "magnetic_order": "ferromagnetic", "kind_of_order_is_decided_in_this_method": false}, "notes_on_the_results": {"notes": ["More than 3.5 Å below the face, neighbouring atoms move 0.6 Å against each other as the slab relaxes, so it may no longer be a piece of this crystal. So its figures are unreliable, and none is given as a value.", "The remaining notes are on the crystal's structure and ground state.", "The magnetic order is undecided, since the lowest states are too close to rank with confidence.", "A distortion to a lower symmetry shifts atoms by up to 0.01 Å, which is averaged out in the structure that is given.", "Without a U, the gap in r²SCAN of a compound with moments on an open d shell can be several times too narrow."], "on_the_method": {"known_error": "None applies, since it gives no value."}}, "run_times": {"this_property": ["The learned potential PET-OMat, first guess at the structure, which DFT may not use (24 atoms): 11 s on 4 vCPUs (AMD EPYC).", "The learned potential PET-OMat, screening and relaxations of candidate slabs, 4 runs: from 11 s (at most 96 atoms) to 6.6 min (at most 96 atoms, 11 faces) on 16 vCPUs (AMD EPYC), summing to 12 min.", "r²SCAN single point, 6 runs (spin-polarised): from 63 s (24 atoms, 110 k-points) to 23 min (144 atoms, 10 k-points, cell with vacuum) on 16 vCPUs (AMD EPYC), summing to 48 min.", "r²SCAN single point, 6 runs (spin-polarised, cell with vacuum): from 8.4 min (120 atoms, 20 k-points) to 50 min (144 atoms, 30 k-points) on 32 vCPUs, summing to 2.8 h.", "r²SCAN relaxation in a fixed cell, 3 runs (4 k-points, spin-polarised, cell with vacuum): from 5.7 min (96 atoms, 11 steps) to 13 min (120 atoms, 11 steps) on 16 vCPUs (AMD EPYC), summing to 30 min.", "r²SCAN relaxation in a fixed cell, 6 runs (14 k-points, spin-polarised, cell with vacuum): from 7.2 min (96 atoms, 6 steps) to 37 min (144 atoms, 12 steps) on 32 vCPUs (AMD EPYC), summing to 1.7 h.", "HSE06 single point with band energies (24 atoms, 20 k-points, bands at 4 k-points, spin-polarised): 3.2 min on 16 vCPUs (AMD EPYC).", "r²SCAN single point with band energies, 2 runs (24 atoms, bands at 1 k-point, spin-polarised): 19 s (20 k-points) and 28 s (45 k-points) on 16 vCPUs (AMD EPYC).", "HSE06 single point (96 atoms, 4 k-points, spin-polarised, cell with vacuum): 36 min on 32 vCPUs (Intel Xeon).", "Together these used 187 vCPU-hours.", "These runs were for 3 cuts of its faces together."]}}